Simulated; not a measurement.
{"material": "amorphous Si₃₆La₃₂Sc₂₂Ta₁₀ oxide", "family": "silicate, aluminate and oxynitride glasses", "design": {"Al": 0, "Mg": 0, "Sr": 0, "La": 32, "Y": 0, "Sc": 22, "Ta": 10, "Ti": 0, "nitrogen": 0}, "nominal_atomic_percent": {"Si": 12.95, "La": 11.51, "Sc": 7.91, "Ta": 3.6, "O": 64.03}, "method": "One small cell of this glass, which a learned potential quenched from the melt. r²SCAN in the DFT code relaxed the atoms without spin, in a cell whose volume the potential had set, and HSE06 was run on the result. A gap lies between a cell's highest filled and lowest empty levels at Γ, so tail and defect states count. The formation energy is from the elements' crystals and O₂ and N₂ molecules, with no correction. The quench is many orders of magnitude faster than any real melt's, and the glass has no hydrogen or pores, so a deposited film may be denser or lighter. This composition may crystallise or unmix when it is really melted.", "check_against_measurements": "None of these values has been checked against measurements.", "atoms_in_the_cell": {"La": 9, "O": 50, "Sc": 6, "Si": 10, "Ta": 3}, "shows_crystalline_order": false, "formation_energy_ev_per_atom": -3.384, "r2scan_gap_ev": 4.024, "hse06_gap_ev": 5.794, "relaxation": {"converged": true, "steps": 7, "energy_change_ev": -0.146, "largest_force_left_ev_per_angstrom": 0.042}, "structure_from_the_learned_potential": {"cubic_cell_side_angstrom": 10.298, "positions_angstrom": {"La": [[2.855, 0.877, 7.193], [0.166, 9.589, 4.417], [0.925, 7.106, 1.58], [2.002, 1.237, 0.729], [4.988, 3.8, 2.86], [9.765, 6.219, 5.562], [3.468, 7.54, 5.986], [8.503, 1.579, 9.364], [7.483, 6.078, 8.805]], "O": [[1.154, 8.026, 9.735], [5.638, 0.967, 6.621], [8.864, 1.361, 4.089], [4.934, 5.869, 7.267], [0.091, 2.537, 0.427], [2.53, 3.388, 7.767], [1.227, 0.51, 8.849], [4.148, 0.181, 2.692], [2.024, 5.847, 7.105], [6.508, 8.638, 2.003], [2.59, 2.767, 2.804], [1.009, 4.997, 10.059], [1.268, 9.016, 6.813], [8.509, 7.286, 0.264], [8.103, 6.031, 3.446], [5.521, 2.302, 0.951], [4.152, 4.045, 10.01], [7.893, 0.877, 1.635], [1.097, 1.721, 5.077], [8.509, 8.425, 5.368], [0.813, 7.308, 4.098], [4.383, 9.231, 0.383], [6.869, 8.374, 7.577], [9.527, 4.108, 4.286], [9.485, 9.859, 10.068], [3.88, 1.417, 9.423], [9.39, 8.795, 2.385], [5.822, 3.559, 6.075], [0.164, 4.051, 6.711], [5.43, 8.586, 4.735], [6.231, 1.46, 3.523], [2.864, 9.53, 4.673], [3.954, 9.145, 7.5], [9.019, 10.086, 7.459], [1.616, 9.773, 2.315], [9.299, 7.589, 7.726], [2.289, 4.062, 5.11], [3.124, 6.487, 0.338], [6.105, 2.691, 8.632], [3.365, 7.854, 2.6], [5.411, 5.653, 4.646], [7.997, 2.311, 6.941], [7.464, 5.591, 6.445], [6.851, 10.07, 9.96], [5.472, 6.063, 2.101], [9.736, 4.84, 1.737], [8.686, 4.142, 9.665], [7.632, 3.399, 2.667], [5.646, 7.195, 9.697], [3.699, 1.857, 4.997]], "Sc": [[9.538, 2.608, 5.602], [5.712, 0.273, 1.376], [5.051, 0.267, 4.728], [5.429, 9.076, 8.802], [6.425, 7.233, 3.647], [2.779, 5.169, 9.087]], "Si": [[2.364, 2.552, 4.399], [5.895, 5.21, 6.148], [8.294, 8.703, 6.95], [4.881, 2.644, 9.774], [3.018, 9.378, 3.057], [7.747, 1.734, 3.006], [8.715, 4.621, 3.001], [6.37, 2.344, 7.004], [10.05, 4.126, 0.252], [1.774, 4.284, 6.664]], "Ta": [[8.232, 8.969, 0.964], [0.365, 9.104, 8.494], [4.598, 7.373, 0.993]]}}, "structure_relaxed_by_dft": {"cubic_cell_side_angstrom": 10.298, "positions_angstrom": {"La": [[2.875, 0.86, 7.167], [0.178, 9.592, 4.442], [0.872, 7.151, 1.586], [1.967, 1.207, 0.693], [4.977, 3.78, 2.855], [9.774, 6.223, 5.595], [3.56, 7.501, 5.95], [8.445, 1.569, 9.367], [7.465, 6.095, 8.799]], "O": [[1.186, 8.088, 9.717], [5.635, 0.967, 6.624], [8.843, 1.359, 4.123], [5.012, 5.841, 7.299], [0.053, 2.519, 0.459], [2.593, 3.405, 7.756], [1.19, 0.577, 8.808], [4.159, 0.179, 2.704], [2.037, 5.847, 7.105], [6.492, 8.602, 1.958], [2.61, 2.802, 2.795], [0.983, 4.956, 10.031], [1.228, 9.05, 6.791], [8.568, 7.292, 0.286], [8.096, 6.019, 3.444], [5.509, 2.285, 0.917], [4.109, 4.027, 10.029], [7.871, 0.843, 1.665], [1.108, 1.746, 5.064], [8.542, 8.4, 5.403], [0.787, 7.32, 4.071], [4.358, 9.226, 0.385], [6.853, 8.364, 7.577], [9.558, 4.118, 4.293], [9.48, 9.867, 10.08], [3.857, 1.399, 9.399], [9.4, 8.798, 2.392], [5.8, 3.555, 6.039], [0.212, 4.013, 6.715], [5.463, 8.604, 4.699], [6.217, 1.483, 3.512], [2.873, 9.523, 4.68], [3.958, 9.115, 7.485], [8.994, 10.106, 7.455], [1.634, 9.773, 2.326], [9.303, 7.614, 7.776], [2.328, 4.084, 5.105], [3.094, 6.466, 0.362], [6.057, 2.702, 8.609], [3.4, 7.865, 2.617], [5.402, 5.696, 4.678], [7.982, 2.341, 6.955], [7.502, 5.54, 6.451], [6.827, 10.084, 9.957], [5.447, 6.038, 2.1], [9.746, 4.839, 1.748], [8.66, 4.14, 9.691], [7.666, 3.382, 2.67], [5.642, 7.209, 9.726], [3.709, 1.873, 4.979]], "Sc": [[9.544, 2.625, 5.609], [5.701, 0.248, 1.374], [5.064, 0.271, 4.713], [5.421, 9.073, 8.812], [6.428, 7.233, 3.617], [2.753, 5.15, 9.095]], "Si": [[2.376, 2.576, 4.39], [5.933, 5.197, 6.147], [8.289, 8.707, 6.978], [4.847, 2.633, 9.755], [3.034, 9.379, 3.069], [7.747, 1.72, 3.015], [8.726, 4.613, 3.009], [6.359, 2.357, 6.984], [10.023, 4.105, 0.263], [1.813, 4.286, 6.662]], "Ta": [[8.242, 8.961, 0.971], [0.37, 9.147, 8.477], [4.569, 7.368, 0.988]]}}, "run_times": ["a learned potential's quench at 7 K/ps in LAMMPS, 4 melts to a run, 4 runs (400 to 401 atoms): 3,427 to 4,144 s each on 4 vCPUs (AMD EPYC).", "a learned potential's quench of 6 small cells in LAMMPS (78 atoms): 211 s on 4 vCPUs (AMD EPYC).", "r²SCAN relaxation, 6 runs (78 to 80 atoms): 45 to 288 s each on 16 vCPUs (AMD EPYC, Intel Xeon).", "r²SCAN single point, 6 runs (78 to 80 atoms): 8 to 17 s each on 16 vCPUs (Intel Xeon).", "HSE06 single point, 6 runs (78 to 80 atoms): 16 to 48 s each on 16 vCPUs (AMD EPYC, Intel Xeon)."]}